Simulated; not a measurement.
{"material": "Cmcm YGe(010) on I-42d CuBSe₂(110)", "family": "metals on semiconductors and insulators", "design": {"substrate": "CuBSe2", "film": "YGe", "fit": 1}, "method": "One abrupt interface between two stoichiometric slabs in vacuum, at 0 K, with the film strained to the substrate. Indices are on the axes of each space group's standard setting. Each crystal was relaxed beforehand in r²SCAN+rVV10 in VASP. The learned potential PET-MAD ranked its faces and endings, and with D3 chose the arrangement, and but for magnetic metals and some other magnets set the film's thinning and inner displacements and each slab's far face, which DFT holds as they are. r²SCAN+rVV10 in our DFT code (PAW, 480 eV, dipole correction) relaxed up to 6 Å on each side of the interface, and the same atoms of each slab alone, for up to three pairs of endings. The values are those of the pair with the highest work of separation less the cost of its two cuts, which is the potential's less what the bare slabs gain in DFT. Band edges are those of the unstrained bulk crystals in HSE06, plus any spin–orbit shift from r²SCAN in VASP, lined up by the atoms' potentials in each slab's middle, and followed to the interface along any field there.", "check_against_measurements": {"summary": "The barriers were compared with published measurements on 249 pairs, whatever face was measured and with a pair's two barriers related by its measured gap, and were 0.45 eV off for electrons and 0.53 for holes (root mean square), with the largest misses on wide gaps. Their differences between two substrates under one metal beat predicting none, though for electrons only narrowly without the gaps of over 5 eV, but those between two metals on one substrate didn't: they were 0.44 eV off against 0.38, though 70% of those measured at 0.2 eV or more had the right sign. The works were compared with those of 62 pairs, mostly from liquid drops on ceramics or glass and then raised by 28% (the median by which the solid metals' calculated surface energies exceed their liquids' measured surface tensions), and were 0.76 J/m² too high on average, most of all on nitrides, SiC and diamond, and their differences were worse than predicting none (1.04 against 0.54 J/m²). The dipole is unchecked. Where two metals' barriers were calculated to differ by 0.65 eV or more, the measured difference was typically a third of that, so a ranking of metals is the calculation's, and may not hold in real contacts. The 25 electron barriers that were calculated at 0.6 eV or less, with 1.5 eV or more for holes, were 0.5 eV too low on average. About a fifth of the library was added after this comparison: most of its magnets, ordered alloys and semimetals, every crystal of over 24 atoms, and those with Pr, Nd or a noble gas. Eleven electron barriers with those metals, seven of them Cr's, were then 0.77 eV off, or 0.43 without Cr on BN, which was 2.2 eV too low. Three more were stopped unfinished.", "properties": {"electron barrier": {"bar": "missed, with an error in a change of substrate of 0.63 eV, against a bar of 0.40 and 1.31 for predicting no change", "least_change_taken_as_resolved": "0.65 eV"}, "hole barrier": {"bar": "missed, with an error in a change of substrate of 0.80 eV, against a bar of 0.40 and 1.71 for predicting no change", "least_change_taken_as_resolved": "0.8 eV"}}, "failed": {"a barrier's change between two metals on one substrate": "an error of 0.44 eV, against a bar of 0.40 and 0.38 for predicting no change", "work of separation": "an error in a change of 1.04 J/m², against a bar of 0.45 and 0.54 for predicting no change"}}, "known_limit": "Against measurements of liquid metals on crystals with a gap, this method's works of separation did worse than predicting no change. They are those of ideal, clean faces, and can be many times the measured ones, above all on diamond, SiC and nitrides. Our DFT code often warns that a k-mesh, which is shifted off Γ, lacks the crystal's symmetry. For 107 bulk crystals with that warning, the HSE06 gaps were within 0.1 eV of VASP's. Its effect on the slabs is untested.", "warnings": ["Nothing tests how far the two crystals would react in time, or whether this interface could be grown. Other faces, endings or oxygen contents can give very different values."], "substrate": {"formula": "CuBSe2", "space_group": "I-42d", "lattice_lengths_A": [5.273, 5.273, 9.643], "face": "(110)", "cells_in_the_ending": 1, "outer_planes_before_relaxing": "CuBSe, Se at 0.3 Å, CuBSe at 2.0 Å, Se at 2.2 Å", "on_the_relaxed_bare_face": "each element's outermost atom lies at a depth of 0.0 Å for Se, 0.9 Å for Cu and 1.1 Å for B", "hse06_gap_eV": 2.34, "r2scan_rvv10_gap_without_spin_orbit_coupling_eV": 1.66, "spin_orbit_coupling_included": true, "bare_ionisation_energy_eV": 5.45, "bare_electron_affinity_eV": 3.1}, "film": {"formula": "YGe", "space_group": "Cmcm", "lattice_lengths_A": [4.276, 10.685, 3.942], "face": "(010)", "cells_in_the_ending": 1, "outer_planes_before_relaxing": "Y, Ge at 0.6 Å, Ge at 2.4 Å, Y at 3.0 Å", "on_the_relaxed_bare_face": "each element's outermost atom lies at a depth of 0.0 Å for Y and 0.4 Å for Ge", "note": "The lattice lengths are the unstrained crystal's, and the bare levels the strained film's.", "bare_work_function_eV": 2.68}, "fit": "6 cells of YGe(010) on 3 of CuBSe₂(110), with [20-1] along [001], in 107.9 Å² and 192 atoms; the film is strained by +4.7% and +1.8% in the plane and −0.9% along its normal", "values": {"electron_barrier_eV": 1.56, "hole_barrier_eV": 0.79, "work_of_separation_J_per_m2": 1.07, "shortest_distance_across_A": 2.6, "interface_dipole_eV": -1.98}, "standard_errors": {}, "definitions": {"electron_barrier_eV": "The substrate's conduction edge less the Fermi level.", "hole_barrier_eV": "The Fermi level less the substrate's valence edge.", "work_of_separation_J_per_m2": "The energy to part the interface into two relaxed slabs, with the film still strained.", "shortest_distance_across_A": "The shortest distance between an atom of the substrate and one of the film.", "interface_dipole_eV": "How far joining raises the film's levels against the substrate's, from where a common vacuum level puts them."}, "search": ["the learned potential PET-MAD, with D3's dispersion, relaxed 32 placings of 2 pairs of endings, and has a work of separation of 1.16 J/m² for this one", "CuBSe₂ ends, before relaxing and in one cell of its face, in CuBSe, Se at 0.3 Å, CuBSe at 2.0 Å, Se at 2.2 Å", "YGe ends, before relaxing and in one cell of its face, in Y, Ge at 0.6 Å, Ge at 2.4 Å, Y at 3.0 Å"], "other_endings": ["in the same DFT with YGe ending in Ge, Y at 0.6 Å, Y at 3.0 Å, which ranks 0.11 J/m² behind: electron barrier 1.53 eV, hole barrier 0.81 eV, dipole −0.18 eV and work of separation 0.95 J/m², with a bare work function of 4.46 eV for YGe and Ge–B nearest across (its joined cell's furthest atom, of Cu, moved 1.78 Å; less sure, for a rearranged joined cell)"], "bonding": "shortest distance across 2.60 Å (Ge–Cu, the film's atom first); contacts within 1.17 times their covalent radii and 0.7 Å of both atoms' shortest: Ge–Cu 1.9 per nm² at 2.60–2.62 Å, Y–B 3.7 per nm² at 2.64–3.00 Å, Y–Se 7.4 per nm² at 2.64–3.43 Å, Y–Cu 4.6 per nm² at 2.98–3.17 Å", "structure": {"cell_A": [[-7.628, 5.899, 0.0], [-3.029, -11.799, 0.0], [0.0, 0.0, 46.08]], "symbols": "Se Cu B Se Se Cu B Se Se Cu B Se Se Cu B Se Se Cu B Se Se Cu B Se Se Cu B Se Se Cu B Se Se Cu B Se Se Cu B Se Se Cu B Se Se Cu B Se Se Cu B Se Se Cu B Se Se Cu B Se Se Cu B Se Se Cu B Se Se Cu B Se Se Cu B Se Se Cu B Se Se Cu B Se Se Cu B Se Se Cu B Se Se Cu B Se Se Cu B Se Se Cu B Se Se Cu B Se Se Cu B Se Se Cu B Se Se Cu B Se Y Ge Ge Y Y Ge Ge Y Y Ge Ge Y Y Ge Ge Y Y Ge Ge Y Y Ge Ge Y Y Ge Ge Y Y Ge Ge Y Y Ge Ge Y Y Ge Ge Y Y Ge Ge Y Y Ge Ge Y Y Ge Ge Y Y Ge Ge Y Y Ge Ge Y Y Ge Ge Y Y Ge Ge Y Y Ge Ge Y", "substrate_atoms": 120, "positions_from_the_learned_potential_A": [[-6.96, 0.95, 6.51], [-8.76, -0.19, 7.45], [-6.63, 2.56, 7.51], [-3.24, -2.5, 7.17], [-7.85, 3.62, 8.71], [-6.22, 0.22, 8.68], [-2.2, -2.96, 8.89], [-2.38, -5.03, 9.1], [-3.1, -2.08, 10.59], [-6.83, 2.96, 10.77], [-1.52, -5.9, 10.77], [-7.16, 0.61, 10.9], [-2.57, -5.3, 12.45], [-2.28, -2.95, 12.62], [-6.1, 0.0, 12.62], [-7.71, 3.82, 12.79], [-6.94, 0.87, 14.31], [-1.51, -5.9, 14.48], [-6.86, 2.95, 14.48], [-3.34, -2.35, 14.66], [-7.92, 3.55, 16.18], [-6.1, 0.0, 16.35], [-2.28, -2.95, 16.35], [-2.36, -5.03, 16.52], [-3.13, -2.08, 18.04], [-6.86, 2.95, 18.21], [-1.51, -5.9, 18.21], [-7.15, 0.6, 18.38], [-2.6, -5.27, 19.89], [-2.27, -2.92, 20.1], [-6.09, -0.02, 20.09], [-7.69, 3.8, 20.27], [-6.85, 0.83, 21.84], [-9.02, -0.09, 21.74], [-6.77, 2.9, 21.95], [-3.38, -2.35, 22.14], [-7.96, 3.49, 23.62], [-4.4, -5.92, 24.11], [-2.31, -3.13, 23.67], [-2.15, -5.14, 23.82], [-3.9, -10.85, 6.51], [-2.67, -0.19, 7.45], [-3.56, -9.24, 7.51], [-4.77, 3.39, 7.17], [-4.79, -8.18, 8.71], [-3.16, -11.58, 8.68], [-6.76, -8.86, 8.89], [-3.91, 0.87, 9.1], [-7.66, -7.98, 10.59], [-3.76, -8.84, 10.77], [-3.05, -0.0, 10.77], [-1.06, 0.61, 10.9], [-4.11, 0.6, 12.45], [-3.81, 2.95, 12.62], [-3.03, -11.8, 12.62], [-4.64, -7.98, 12.79], [-3.88, -10.93, 14.31], [-3.05, 0.0, 14.48], [-3.8, -8.85, 14.48], [-4.87, 3.55, 14.66], [-4.85, -8.25, 16.18], [-0.0, 0.0, 16.35], [-3.81, 2.95, 16.35], [-3.9, 0.87, 16.52], [-7.69, -7.98, 18.04], [-3.8, -8.85, 18.21], [-3.05, 0.0, 18.21], [-1.06, 0.6, 18.38], [-4.13, 0.62, 19.87], [-6.87, -8.83, 20.1], [-7.62, 5.89, 20.04], [-4.67, -7.95, 20.23], [-3.93, -10.89, 21.67], [-3.05, -0.05, 21.82], [-3.77, -8.77, 21.89], [-4.82, 3.58, 22.19], [-4.72, -8.35, 23.69], [-6.11, 0.02, 24.25], [-3.77, 2.91, 23.9], [-3.81, 0.84, 23.85], [-5.43, -4.95, 6.51], [-7.23, -6.09, 7.45], [-5.09, -3.34, 7.51], [-9.34, -2.5, 7.17], [-6.32, -2.28, 8.71], [-4.69, -5.68, 8.68], [-8.3, -2.96, 8.89], [-8.48, -5.03, 9.1], [-9.19, -2.08, 10.59], [-5.29, -2.94, 10.77], [-7.62, -5.9, 10.77], [-5.62, -5.29, 10.9], [-8.67, -5.3, 12.45], [-8.38, -2.95, 12.62], [-4.56, -5.9, 12.62], [-6.18, -2.08, 12.79], [-5.41, -5.03, 14.31], [-7.61, -5.9, 14.48], [-5.33, -2.95, 14.48], [-9.44, -2.35, 14.66], [-6.39, -2.35, 16.18], [-4.56, -5.9, 16.35], [-8.38, -2.95, 16.35], [-8.46, -5.03, 16.52], [-9.22, -2.08, 18.04], [-5.33, -2.95, 18.21], [-7.61, -5.9, 18.21], [-5.62, -5.3, 18.38], [-8.66, -5.3, 19.91], [-8.35, -2.96, 20.04], [-4.59, -5.89, 20.11], [-6.16, -2.11, 20.25], [-5.42, -5.06, 21.9], [-7.7, -5.87, 22.04], [-5.34, -2.98, 21.96], [-9.42, -2.39, 22.07], [-6.49, -2.34, 23.62], [-10.34, -6.08, 23.28], [-8.53, -2.92, 23.9], [-8.5, -5.03, 24.16], [-0.66, -1.4, 39.57], [-3.33, -2.88, 39.2], [-2.82, -0.9, 37.34], [-1.17, -3.37, 36.77], [-2.82, -0.9, 34.39], [-5.48, -2.38, 33.84], [-0.66, -1.39, 32.03], [-3.33, -2.87, 31.48], [-4.97, -0.43, 29.1], [-3.29, -2.82, 28.59], [-2.79, -0.93, 26.83], [-1.3, -3.49, 26.08], [-4.98, -0.41, 39.57], [-7.64, -1.89, 39.2], [-7.14, 0.08, 37.34], [-5.49, -2.38, 36.77], [-7.14, 0.08, 34.39], [-2.17, -7.29, 33.84], [-4.98, -0.41, 32.03], [-7.65, -1.89, 31.48], [-1.72, -5.37, 29.02], [-7.61, -1.88, 28.57], [-7.07, 0.07, 26.69], [-5.36, -2.44, 26.17], [-1.67, -5.33, 39.57], [-4.34, -6.81, 39.2], [-3.83, -4.83, 37.34], [-2.18, -7.3, 36.77], [-3.83, -4.84, 34.39], [-6.49, -6.31, 33.84], [-1.67, -5.33, 32.03], [-4.34, -6.8, 31.48], [-5.99, -4.39, 29.03], [-4.37, -6.83, 28.51], [-4.02, -5.08, 26.58], [-2.11, -7.31, 25.86], [-5.99, -4.35, 39.57], [-8.65, -5.83, 39.2], [-8.15, -3.85, 37.34], [-6.5, -6.32, 36.77], [-8.15, -3.85, 34.39], [-3.18, -11.23, 33.84], [-5.99, -4.34, 32.03], [-8.65, -5.82, 31.48], [-2.64, -9.25, 29.06], [-8.66, -5.82, 28.53], [-8.11, -3.77, 26.87], [-6.66, -6.63, 25.84], [-2.68, -9.26, 39.57], [-2.32, 1.06, 39.2], [-4.84, -8.77, 37.34], [-3.19, -11.23, 36.77], [-4.84, -8.77, 34.39], [-4.47, 1.56, 33.84], [-2.68, -9.26, 32.03], [-2.32, 1.06, 31.48], [-7.01, -8.27, 29.13], [-2.31, 1.05, 28.59], [-4.82, -8.84, 26.93], [-3.18, -11.23, 26.09], [-7.0, -8.28, 39.57], [-6.63, 2.04, 39.2], [-6.13, 4.01, 37.34], [-4.48, 1.55, 36.77], [-6.13, 4.01, 34.39], [-1.16, -3.36, 33.84], [-7.0, -8.28, 32.03], [-6.64, 2.05, 31.48], [-0.67, -1.42, 29.1], [-6.66, 2.02, 28.53], [-6.2, 4.01, 26.89], [-4.44, 1.67, 26.27]], "relaxed_positions_A": [[-6.96, 0.95, 6.51], [-8.76, -0.19, 7.45], [-6.63, 2.56, 7.51], [-3.24, -2.5, 7.17], [-7.85, 3.62, 8.71], [-6.22, 0.22, 8.68], [-2.2, -2.96, 8.89], [-2.38, -5.03, 9.1], [-3.1, -2.08, 10.59], [-6.83, 2.96, 10.77], [-1.52, -5.9, 10.77], [-7.16, 0.61, 10.9], [-2.57, -5.3, 12.45], [-2.28, -2.95, 12.62], [-6.1, 0.0, 12.62], [-7.71, 3.82, 12.79], [-6.94, 0.87, 14.31], [-1.51, -5.9, 14.48], [-6.86, 2.95, 14.48], [-3.34, -2.35, 14.66], [-7.92, 3.55, 16.18], [-6.1, 0.0, 16.35], [-2.28, -2.95, 16.35], [-2.36, -5.03, 16.52], [-3.13, -2.08, 18.04], [-6.86, 2.95, 18.21], [-1.51, -5.9, 18.21], [-7.15, 0.6, 18.38], [-2.6, -5.27, 19.89], [-2.3, -2.92, 20.11], [-6.09, -0.02, 20.09], [-7.7, 3.79, 20.27], [-6.85, 0.83, 21.84], [-9.03, -0.08, 21.75], [-6.79, 2.91, 21.95], [-3.39, -2.38, 22.16], [-7.99, 3.51, 23.63], [-4.32, -6.0, 24.18], [-2.39, -3.11, 23.78], [-2.11, -5.15, 23.84], [-3.9, -10.85, 6.51], [-2.67, -0.19, 7.45], [-3.56, -9.24, 7.51], [-4.77, 3.39, 7.17], [-4.79, -8.18, 8.71], [-3.16, -11.58, 8.68], [-6.76, -8.86, 8.89], [-3.91, 0.87, 9.1], [-7.66, -7.98, 10.59], [-3.76, -8.84, 10.77], [-3.05, -0.0, 10.77], [-1.06, 0.61, 10.9], [-4.11, 0.6, 12.45], [-3.81, 2.95, 12.62], [-3.03, -11.8, 12.62], [-4.64, -7.98, 12.79], [-3.88, -10.93, 14.31], [-3.05, 0.0, 14.48], [-3.8, -8.85, 14.48], [-4.87, 3.55, 14.66], [-4.85, -8.25, 16.18], [0.0, 0.0, 16.35], [-3.81, 2.95, 16.35], [-3.9, 0.87, 16.52], [-7.69, -7.98, 18.04], [-3.8, -8.85, 18.21], [-3.05, 0.0, 18.21], [-1.06, 0.6, 18.38], [-4.12, 0.62, 19.88], [-6.89, -8.82, 20.13], [-7.63, 5.88, 20.04], [-4.67, -7.96, 20.22], [-3.92, -10.9, 21.68], [-3.05, -0.07, 21.83], [-3.77, -8.78, 21.88], [-4.84, 3.59, 22.2], [-4.74, -8.35, 23.66], [-6.07, 0.0, 24.27], [-3.78, 2.92, 23.92], [-3.79, 0.84, 23.85], [-5.43, -4.95, 6.51], [-7.23, -6.09, 7.45], [-5.09, -3.34, 7.51], [-9.34, -2.5, 7.17], [-6.32, -2.28, 8.71], [-4.69, -5.68, 8.68], [-8.3, -2.96, 8.89], [-8.48, -5.03, 9.1], [-9.19, -2.08, 10.59], [-5.29, -2.94, 10.77], [-7.62, -5.9, 10.77], [-5.62, -5.29, 10.9], [-8.67, -5.3, 12.45], [-8.38, -2.95, 12.62], [-4.56, -5.9, 12.62], [-6.18, -2.08, 12.79], [-5.41, -5.03, 14.31], [-7.61, -5.9, 14.48], [-5.33, -2.95, 14.48], [-9.44, -2.35, 14.66], [-6.39, -2.35, 16.18], [-4.56, -5.9, 16.35], [-8.38, -2.95, 16.35], [-8.46, -5.03, 16.52], [-9.22, -2.08, 18.04], [-5.33, -2.95, 18.21], [-7.61, -5.9, 18.21], [-5.62, -5.3, 18.38], [-8.67, -5.31, 19.9], [-8.36, -2.97, 20.04], [-4.59, -5.9, 20.12], [-6.16, -2.1, 20.25], [-5.41, -5.07, 21.9], [-7.69, -5.86, 22.0], [-5.35, -2.97, 21.97], [-9.42, -2.39, 22.05], [-6.5, -2.34, 23.62], [-10.26, -6.1, 23.25], [-8.56, -2.87, 23.92], [-8.47, -4.99, 24.11], [-0.63, -1.4, 39.6], [-3.29, -2.88, 39.24], [-2.79, -0.9, 37.37], [-1.13, -3.37, 36.81], [-2.79, -0.91, 34.42], [-5.45, -2.38, 33.87], [-0.63, -1.4, 32.07], [-3.29, -2.87, 31.52], [-4.94, -0.43, 29.13], [-3.26, -2.82, 28.64], [-2.75, -0.9, 26.85], [-1.22, -3.47, 26.12], [-4.95, -0.42, 39.6], [-7.61, -1.89, 39.24], [-7.11, 0.08, 37.37], [-5.45, -2.38, 36.81], [-7.1, 0.08, 34.42], [-2.14, -7.3, 33.87], [-4.95, -0.41, 32.07], [-7.61, -1.89, 31.52], [-1.68, -5.37, 29.05], [-7.58, -1.9, 28.6], [-7.03, 0.09, 26.69], [-5.31, -2.42, 26.18], [-1.64, -5.33, 39.6], [-4.3, -6.81, 39.24], [-3.8, -4.84, 37.37], [-2.14, -7.3, 36.81], [-3.8, -4.84, 34.42], [-6.46, -6.31, 33.87], [-1.64, -5.33, 32.07], [-4.3, -6.81, 31.52], [-5.94, -4.38, 29.07], [-4.33, -6.83, 28.52], [-4.0, -5.08, 26.62], [-2.07, -7.31, 25.9], [-5.96, -4.35, 39.6], [-8.62, -5.83, 39.24], [-8.12, -3.85, 37.37], [-6.46, -6.32, 36.81], [-8.11, -3.86, 34.42], [-3.15, -11.23, 33.87], [-5.96, -4.35, 32.07], [-8.62, -5.82, 31.52], [-2.63, -9.26, 29.11], [-8.63, -5.82, 28.56], [-8.08, -3.79, 26.92], [-6.69, -6.6, 25.88], [-2.65, -9.27, 39.6], [-2.28, 1.05, 39.24], [-4.81, -8.77, 37.37], [-3.15, -11.23, 36.81], [-4.8, -8.77, 34.42], [-4.44, 1.55, 33.87], [-2.65, -9.26, 32.07], [-2.28, 1.06, 31.52], [-6.98, -8.28, 29.16], [-2.27, 1.04, 28.62], [-4.8, -8.83, 26.95], [-3.13, -11.24, 26.1], [-6.97, -8.28, 39.6], [-6.6, 2.04, 39.24], [-6.1, 4.01, 37.37], [-4.44, 1.55, 36.81], [-6.09, 4.01, 34.42], [-1.13, -3.36, 33.87], [-6.97, -8.28, 32.07], [-6.6, 2.04, 31.52], [-0.63, -1.41, 29.14], [-6.63, 2.02, 28.57], [-6.17, 4.01, 26.89], [-4.41, 1.68, 26.28]], "largest_force_eV_per_A": 0.029}, "run_times": ["structure search with the learned potential PET-MAD and D3 (192 atoms): 307 s on 16 vCPUs (AMD EPYC).", "r²SCAN+rVV10 potentials and edges of a bulk crystal in our DFT code (8 atoms): 9 s on 16 vCPUs (AMD EPYC).", "HSE06 band edges of a bulk crystal in our DFT code (8 atoms): 15 s on 16 vCPUs (AMD EPYC).", "r²SCAN+rVV10 relaxation of a slab in our DFT code, 4 runs (72 to 192 atoms): 50 to 1,567 s each on 16 vCPUs (AMD EPYC, Intel Xeon).", "r²SCAN+rVV10 single point of a slab in our DFT code, 2 runs (192 atoms): 334 to 462 s each on 60 vCPUs (AMD EPYC, Intel Xeon).", "r²SCAN+rVV10 single point of a slab in our DFT code, 3 runs (72 to 120 atoms): 83 to 339 s each on 16 vCPUs (AMD EPYC, Intel Xeon).", "r²SCAN+rVV10 relaxation of a slab in our DFT code (72 atoms): 271 s on 16 vCPUs (AMD EPYC)."]}